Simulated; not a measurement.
{"formula": "VW4Si10", "space_group": "I4/mmm", "property": "Bader charges", "method": {"name": "r²SCAN, with Bader's analysis of the density", "program": "our DFT code", "known_error": "In our tests on over 100 crystals, our DFT code's and VASP's mean charges of an element differed by 0.01 e in the median, and by about 0.3 e at most, in perchlorates, where our DFT code's match a calculation with all the electrons."}, "notes": ["Sites are numbered by element in the order of the structure's list, and are given only where an element's atoms differ by 0.05 e or more.", "A Bader charge is not an oxidation state: in a salt it's usually smaller, and in an alloy it also counts how the atoms share the space.", "Our own script averages the atoms' charges, and gives any maximum of the density on a bond between two like atoms of a non-metal or metalloid to those atoms.", "Electrons between the atoms, as in an electride, count as an atom's unless the density has a maximum there.", "The values leave out spin–orbit coupling."], "values": {"mean_charges_e": {"V": 0.88, "W": 0.11, "Si": -0.13}, "charges_of_unlike_sites_e": {"Si1": -0.14, "Si2": -0.07, "Si3": -0.05, "Si4": -0.05, "Si5": -0.36}, "mean_basin_volumes_Å3": {"V": 9.8, "W": 15.1, "Si": 12.8}}, "structure": {"cell": {"a": 3.193, "c": 38.979}, "sites": [["V", "2a", 0, 0, 0], ["W", "4e", 0, 0, 0.1998], ["W", "4e", 0, 0, 0.4004], ["Si", "4e", 0, 0, 0.0651], ["Si", "4e", 0, 0, 0.1323], ["Si", "4e", 0, 0, 0.267], ["Si", "4e", 0, 0, 0.3336], ["Si", "4e", 0, 0, 0.4684]], "relaxed_in": "r²SCAN", "starting_structure": "a guess, made by putting other elements into another crystal's structure, and relaxing or resizing it with learned potentials"}, "ground_state": {"method": "r²SCAN", "program": "our DFT code", "energy_above_hull_meV_per_atom": 10, "magnetic_order": "none"}, "run_times": {"this_property": ["Our DFT code, r²SCAN single point with Bader charges (15 atoms, 484 k-points): 64 s on 4 vCPUs (AMD EPYC)."]}}